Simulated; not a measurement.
{"series": "Selective deposition: Ru(EtCp)₂ [bis(ethylcyclopentadienyl)ruthenium] on a layer of each inhibitor on bare NiSi(010), in the setting Pnma, whose b is the shortest axis", "what_changes": "the inhibitor", "about": "These values are gathered from the members' own records, and the series may have further members that aren't given here. A pair of members is compared in the methods that have both. The methods disagree on it if two put it in opposite orders, each by more than any stated margin, and it's otherwise too close to tell if one is within that margin. Signs are counted likewise. A percentage is null where the mean size is within the margin. Agreement between methods doesn't show that they're right.", "quantities": [{"quantity": "the whole precursor's adsorption energy on the full layer, in eV", "methods_and_checks": ["Plane-wave PAW DFT on slabs in the DFT code. Learned potentials proposed the structures, r²SCAN+rVV10 converged them, and any other method is a single point on those. Energies have no zero-point terms. Each member has the fastest of its searched reactions, by transition-state theory at 250 °C and 10 Pa, so the sort can change along the series. A product can fall back until its by-product leaves, or until a further step uses it up, which is assumed to take a second. An H atom that splits off an arriving molecule on a metal is assumed not to return. The layer is one packing in a small periodic cell, on an ideal slab, and a missing molecule repeats in every cell. A real layer has a range of gaps, and boundaries and dirt, and can spread aside to make room. A co-reactant can also change it, as by hydrolysing a silane's remaining ligands. So these numbers don't say whether a real film grows. No barrier in a layer has been checked against a measurement. Forty cases on layers were searched again, from another seed and with twice the effort. In r²SCAN+rVV10, 76 bound states moved by 0.06 eV on average (5% of the binding), and three were lower by 0.2 to 0.9 eV. 126 reactions' tops moved by 0.15 eV (13% of their mean distance from the gas's level): 12 were lower by 0.2 to 1.3 eV, and 14 higher by 0.2 to 1.0. So the fastest rate at 250 °C moved over a hundredfold on 17 of 75 faces. Both searches share their potentials and their rules for sites, and can miss the same path. These are calculated steps on ideal slabs, and no forecast of whether or where a film grows, even where the methods agree. A rule that we built on such steps called 22 of 50 published cases of selective deposition rightly (44%), where always saying “no selectivity” gets 25."], "members": [{"member": "SiMe₃(NMe₂) [(dimethylamino)trimethylsilane]", "r²SCAN+rVV10": -1.16, "rev-vdW-DF2": -1.09, "optB88-vdW": -1.43}, {"member": "aniline", "r²SCAN+rVV10": -1.02, "rev-vdW-DF2": -0.93, "optB88-vdW": -1.28}]}, {"quantity": "the energy of the fastest reaction's top on the full layer, from the reactants, in eV", "methods_and_checks": ["Plane-wave PAW DFT on slabs in the DFT code. Learned potentials proposed the structures, r²SCAN+rVV10 converged them, and any other method is a single point on those. Energies have no zero-point terms. Each member has the fastest of its searched reactions, by transition-state theory at 250 °C and 10 Pa, so the sort can change along the series. A product can fall back until its by-product leaves, or until a further step uses it up, which is assumed to take a second. An H atom that splits off an arriving molecule on a metal is assumed not to return. The layer is one packing in a small periodic cell, on an ideal slab, and a missing molecule repeats in every cell. A real layer has a range of gaps, and boundaries and dirt, and can spread aside to make room. A co-reactant can also change it, as by hydrolysing a silane's remaining ligands. So these numbers don't say whether a real film grows. No barrier in a layer has been checked against a measurement. Forty cases on layers were searched again, from another seed and with twice the effort. In r²SCAN+rVV10, 76 bound states moved by 0.06 eV on average (5% of the binding), and three were lower by 0.2 to 0.9 eV. 126 reactions' tops moved by 0.15 eV (13% of their mean distance from the gas's level): 12 were lower by 0.2 to 1.3 eV, and 14 higher by 0.2 to 1.0. So the fastest rate at 250 °C moved over a hundredfold on 17 of 75 faces. Both searches share their potentials and their rules for sites, and can miss the same path. These are calculated steps on ideal slabs, and no forecast of whether or where a film grows, even where the methods agree. A rule that we built on such steps called 22 of 50 published cases of selective deposition rightly (44%), where always saying “no selectivity” gets 25."], "members": [{"member": "SiMe₃(NMe₂) [(dimethylamino)trimethylsilane]", "note": "Ru(EtCp)₂ → Ru(EtCp)* + EtCp*. Its top is a constrained structure, and no saddle. Somewhere on its path other bonds changed too, or an inhibitor was pushed up.", "rev-vdW-DF2": 0.97, "optB88-vdW": 0.74}, {"member": "aniline", "note": "Ru(EtCp)₂ → C₁₄H₁₇Ru* + H*, by C–H scission, where the product has changes beyond this equation (1 C–H bond formed with the surface's H). Its product has no bond to the surface, and may desorb. Somewhere on its path other bonds changed too, or an inhibitor was pushed up.", "r²SCAN+rVV10": 2.11, "rev-vdW-DF2": 2.14, "optB88-vdW": 1.84}]}, {"quantity": "the whole precursor's adsorption energy on the layer with one molecule missing, in eV", "methods_and_checks": ["Plane-wave PAW DFT on slabs in the DFT code. Learned potentials proposed the structures, r²SCAN+rVV10 converged them, and any other method is a single point on those. Energies have no zero-point terms. Each member has the fastest of its searched reactions, by transition-state theory at 250 °C and 10 Pa, so the sort can change along the series. A product can fall back until its by-product leaves, or until a further step uses it up, which is assumed to take a second. An H atom that splits off an arriving molecule on a metal is assumed not to return. The layer is one packing in a small periodic cell, on an ideal slab, and a missing molecule repeats in every cell. A real layer has a range of gaps, and boundaries and dirt, and can spread aside to make room. A co-reactant can also change it, as by hydrolysing a silane's remaining ligands. So these numbers don't say whether a real film grows. No barrier in a layer has been checked against a measurement. Forty cases on layers were searched again, from another seed and with twice the effort. In r²SCAN+rVV10, 76 bound states moved by 0.06 eV on average (5% of the binding), and three were lower by 0.2 to 0.9 eV. 126 reactions' tops moved by 0.15 eV (13% of their mean distance from the gas's level): 12 were lower by 0.2 to 1.3 eV, and 14 higher by 0.2 to 1.0. So the fastest rate at 250 °C moved over a hundredfold on 17 of 75 faces. Both searches share their potentials and their rules for sites, and can miss the same path. These are calculated steps on ideal slabs, and no forecast of whether or where a film grows, even where the methods agree. A rule that we built on such steps called 22 of 50 published cases of selective deposition rightly (44%), where always saying “no selectivity” gets 25."], "members": [{"member": "aniline", "r²SCAN+rVV10": -1.24, "rev-vdW-DF2": -1.15, "optB88-vdW": -1.52}]}, {"quantity": "the energy of the fastest reaction's top on the layer with one molecule missing, from the reactants, in eV", "methods_and_checks": ["Plane-wave PAW DFT on slabs in the DFT code. Learned potentials proposed the structures, r²SCAN+rVV10 converged them, and any other method is a single point on those. Energies have no zero-point terms. Each member has the fastest of its searched reactions, by transition-state theory at 250 °C and 10 Pa, so the sort can change along the series. A product can fall back until its by-product leaves, or until a further step uses it up, which is assumed to take a second. An H atom that splits off an arriving molecule on a metal is assumed not to return. The layer is one packing in a small periodic cell, on an ideal slab, and a missing molecule repeats in every cell. A real layer has a range of gaps, and boundaries and dirt, and can spread aside to make room. A co-reactant can also change it, as by hydrolysing a silane's remaining ligands. So these numbers don't say whether a real film grows. No barrier in a layer has been checked against a measurement. Forty cases on layers were searched again, from another seed and with twice the effort. In r²SCAN+rVV10, 76 bound states moved by 0.06 eV on average (5% of the binding), and three were lower by 0.2 to 0.9 eV. 126 reactions' tops moved by 0.15 eV (13% of their mean distance from the gas's level): 12 were lower by 0.2 to 1.3 eV, and 14 higher by 0.2 to 1.0. So the fastest rate at 250 °C moved over a hundredfold on 17 of 75 faces. Both searches share their potentials and their rules for sites, and can miss the same path. These are calculated steps on ideal slabs, and no forecast of whether or where a film grows, even where the methods agree. A rule that we built on such steps called 22 of 50 published cases of selective deposition rightly (44%), where always saying “no selectivity” gets 25."], "members": [{"member": "aniline", "note": "Ru(EtCp)₂ → C₁₄H₁₇Ru* + H*, by C–H scission.", "r²SCAN+rVV10": -0.12, "rev-vdW-DF2": -0.06, "optB88-vdW": -0.37}]}]}